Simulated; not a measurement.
{"formula": "Ga7S10", "space_group": "R32", "property": "elastic stiffness", "method": {"name": "r²SCAN, from the stresses under strains of about 1% with the atoms relaxed, at 0 K", "program": "dft", "known_error": "In our tests of r²SCAN on semiconductors and insulators without moments, the bulk modulus was typically 6% from the measured one (167 crystals), and the shear modulus 4%, mostly too high (57)."}, "notes": ["The constants are the independent ones, in Voigt's notation, with x along a and y in the plane of a and b.", "The first three moduli are a polycrystal's, as Hill's means of Reuss's and Voigt's bounds, and they give the sound speeds and the Debye temperature. The hydrostatic bulk modulus is a single crystal's, in the limit of zero pressure. The minimum conductivity is Cahill's estimate of what vibrations alone would carry in the same solid fully disordered, at high temperature, and isn't the crystal's.", "An elastically stable crystal can still have unstable vibrations.", "The remaining notes are on the crystal's structure and ground state.", "The gap in r²SCAN is typically 20 to 30% too narrow, by our tests."], "structure": {"cell": {"a": 12.852, "c": 16.15}, "sites": [["Ga", "6c", 0, 0, 0.0759], ["Ga", "18f", 0.0073, 0.4177, 0.7498], ["Ga", "18f", 0.0781, 0.1937, 0.2732], ["S", "6c", 0, 0, 0.3257], ["S", "9d", 0.5796, 0, 0], ["S", "9e", 0.1835, 0, 0.5], ["S", "18f", 0.0322, 0.4632, 0.3889], ["S", "18f", 0.0638, 0.8754, 0.1338]], "relaxed_in": "r²SCAN", "starting_structure": "a guess, made by putting other elements into another crystal's structure, and relaxing or resizing it with learned potentials"}, "values": {"bulk_modulus_GPa": 27.1, "shear_modulus_GPa": 22.4, "young_modulus_GPa": 52.7, "poisson_ratio": 0.18, "elastically_stable": true, "elastic_constants_GPa": {"C11": 51.1, "C12": 10.7, "C13": 11.2, "C33": 80.8, "C44": 22.1, "C14": -2.7}, "density_g_per_cm3": 3.49, "hydrostatic_bulk_modulus_GPa": 26.5, "bulk_modulus_bounds_GPa": [26.5, 27.7], "shear_modulus_bounds_GPa": [22.0, 22.9], "universal_anisotropy_index": 0.25, "bulk_over_shear_modulus": 1.21, "young_moduli_along_x_y_z_GPa": [47.4, 47.4, 76.7], "linear_compressibilities_along_x_y_z_per_TPa": [14.7, 14.7, 8.31], "longitudinal_sound_speed_km_per_s": 4.04, "transverse_sound_speed_km_per_s": 2.54, "mean_sound_speed_km_per_s": 2.79, "debye_temperature_K": 294, "minimum_lattice_thermal_conductivity_W_per_m_K": 0.63}, "ground_state": {"method": "r²SCAN", "program": "dft", "energy_above_hull_meV_per_atom": 5, "magnetic_order": "none"}, "run_times": {"this_property": ["r²SCAN relaxation in a fixed cell for the elastic constants, 5 runs (34 atoms, 32 k-points): from 29 s (3 steps) to 89 s (6 steps) on 16 vCPUs (AMD EPYC), summing to 5.8 min."]}}